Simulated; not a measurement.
{"material": "R-3m Pt₃Te₄(0001) on P3₁21 Te(10-10)", "family": "metals on semiconductors and insulators", "design": {"substrate": "Te", "film": "Pt3Te4", "fit": 1}, "method": "One abrupt interface between two stoichiometric slabs in vacuum, at 0 K, with the film strained to the substrate. Indices are on the axes of each space group's standard setting. Each crystal was relaxed beforehand in r²SCAN+rVV10 in VASP. The learned potential PET-MAD ranked its faces and endings, and with D3 chose the arrangement, and but for magnetic metals and some other magnets set the film's thinning and inner displacements and each slab's far face, which DFT holds as they are. r²SCAN+rVV10 in our DFT code (PAW, 480 eV, dipole correction) relaxed up to 6 Å on each side of the interface, and the same atoms of each slab alone, for up to three pairs of endings. The values are those of the pair with the highest work of separation less the cost of its two cuts, which is the potential's less what the bare slabs gain in DFT. Band edges are those of the unstrained bulk crystals in HSE06, plus any spin–orbit shift from r²SCAN in VASP, lined up by the atoms' potentials in each slab's middle, and followed to the interface along any field there.", "check_against_measurements": {"summary": "The barriers were compared with published measurements on 249 pairs, whatever face was measured and with a pair's two barriers related by its measured gap, and were 0.45 eV off for electrons and 0.53 for holes (root mean square), with the largest misses on wide gaps. Their differences between two substrates under one metal beat predicting none, though for electrons only narrowly without the gaps of over 5 eV, but those between two metals on one substrate didn't: they were 0.44 eV off against 0.38, though 70% of those measured at 0.2 eV or more had the right sign. The works were compared with those of 62 pairs, mostly from liquid drops on ceramics or glass and then raised by 28% (the median by which the solid metals' calculated surface energies exceed their liquids' measured surface tensions), and were 0.76 J/m² too high on average, most of all on nitrides, SiC and diamond, and their differences were worse than predicting none (1.04 against 0.54 J/m²). The dipole is unchecked. Where two metals' barriers were calculated to differ by 0.65 eV or more, the measured difference was typically a third of that, so a ranking of metals is the calculation's, and may not hold in real contacts. The 25 electron barriers that were calculated at 0.6 eV or less, with 1.5 eV or more for holes, were 0.5 eV too low on average. About a fifth of the library was added after this comparison: most of its magnets, ordered alloys and semimetals, every crystal of over 24 atoms, and those with Pr, Nd or a noble gas. Eleven electron barriers with those metals, seven of them Cr's, were then 0.77 eV off, or 0.43 without Cr on BN, which was 2.2 eV too low. Three more were stopped unfinished.", "properties": {"electron barrier": {"bar": "missed, with an error in a change of substrate of 0.63 eV, against a bar of 0.40 and 1.31 for predicting no change", "least_change_taken_as_resolved": "0.65 eV"}, "hole barrier": {"bar": "missed, with an error in a change of substrate of 0.80 eV, against a bar of 0.40 and 1.71 for predicting no change", "least_change_taken_as_resolved": "0.8 eV"}}, "failed": {"a barrier's change between two metals on one substrate": "an error of 0.44 eV, against a bar of 0.40 and 0.38 for predicting no change", "work of separation": "an error in a change of 1.04 J/m², against a bar of 0.45 and 0.54 for predicting no change"}}, "known_limit": "Against measurements of liquid metals on crystals with a gap, this method's works of separation did worse than predicting no change. They are those of ideal, clean faces, and can be many times the measured ones, above all on diamond, SiC and nitrides.", "warnings": ["Nothing tests how far the two crystals would react in time, or whether this interface could be grown. Other faces, endings or oxygen contents can give very different values."], "substrate": {"formula": "Te", "space_group": "P3_121", "lattice_lengths_A": [4.467, 4.467, 5.95], "face": "(10-10)", "cells_in_the_ending": 1, "outer_planes_before_relaxing": "Te, Te at 1.0 Å, Te at 2.1 Å", "hse06_gap_eV": 0.41, "r2scan_rvv10_gap_without_spin_orbit_coupling_eV": 0.34, "spin_orbit_coupling_included": true, "bare_ionisation_energy_eV": 4.7, "bare_electron_affinity_eV": 4.29}, "film": {"formula": "Pt3Te4", "space_group": "R-3m", "lattice_lengths_A": [3.997, 3.997, 36.232], "face": "(0001)", "cells_in_the_ending": 1, "outer_planes_before_relaxing": "Te, Pt at 1.2 Å, Pt at 2.7 Å", "on_the_relaxed_bare_face": "each element's outermost atom lies at a depth of 0.0 Å for Te and 1.3 Å for Pt", "note": "The lattice lengths are the unstrained crystal's, and the bare levels the strained film's.", "bare_work_function_eV": 4.74}, "fit": "12 cells of Pt₃Te₄(0001) on 6 of Te(10-10), with [2-1-10] along [0001], in 159.5 Å² and 192 atoms; the film is strained by −0.8% and −3.2% in the plane and +3.4% along its normal", "values": {"electron_barrier_eV": 0.4, "hole_barrier_eV": 0.01, "work_of_separation_J_per_m2": 0.32, "shortest_distance_across_A": 3.31, "interface_dipole_eV": 0.04}, "standard_errors": {}, "definitions": {"electron_barrier_eV": "The substrate's conduction edge less the Fermi level.", "hole_barrier_eV": "The Fermi level less the substrate's valence edge.", "work_of_separation_J_per_m2": "The energy to part the interface into two relaxed slabs, with the film still strained.", "shortest_distance_across_A": "The shortest distance between an atom of the substrate and one of the film.", "interface_dipole_eV": "How far joining raises the film's levels against the substrate's, from where a common vacuum level puts them."}, "search": ["the learned potential PET-MAD, with D3's dispersion, relaxed 32 placings of 2 pairs of endings, and has a work of separation of 0.34 J/m² for this one", "Te ends, before relaxing and in one cell of its face, in Te, Te at 1.0 Å, Te at 2.1 Å", "Pt₃Te₄ ends, before relaxing and in one cell of its face, in Te, Pt at 1.2 Å, Pt at 2.7 Å"], "other_endings": ["in the same DFT with Pt₃Te₄ ending in Te, Pt at 1.4 Å, Te at 2.8 Å, which ranks 0.04 J/m² behind: electron barrier 0.33 eV, hole barrier 0.08 eV, dipole +0.02 eV and work of separation 0.28 J/m², with a bare work function of 4.64 eV for Pt₃Te₄ and Te–Te nearest across (its joined cell's furthest atom, of Te, moved 0.20 Å)"], "bonding": "shortest distance across 3.31 Å (Te–Te, the film's atom first); contacts within 1.17 times their covalent radii and 0.7 Å of both atoms' shortest: none", "structure": {"cell_A": [[0.0, 11.901, 0.0], [-13.4, 0.0, 0.0], [0.0, 0.0, 48.0]], "symbols": "Te Te Te Te Te Te Te Te Te Te Te Te Te Te Te Te Te Te Te Te Te Te Te Te Te Te Te Te Te Te Te Te Te Te Te Te Te Te Te Te Te Te Te Te Te Te Te Te Te Te Te Te Te Te Te Te Te Te Te Te Te Te Te Te Te Te Te Te Te Te Te Te Te Te Te Te Te Te Te Te Te Te Te Te Te Te Te Te Te Te Te Te Te Te Te Te Te Te Te Te Te Te Te Te Te Te Te Te Te Pt Te Te Pt Pt Te Te Pt Te Te Pt Pt Te Te Pt Te Te Pt Pt Te Te Pt Te Te Pt Pt Te Te Pt Te Te Pt Pt Te Te Pt Te Te Pt Pt Te Te Pt Te Te Pt Pt Te Te Pt Te Te Pt Pt Te Te Pt Te Te Pt Pt Te Te Pt Te Te Pt Pt Te Te Pt Te Te Pt Pt Te Te Pt Te Te Pt Pt Te", "substrate_atoms": 108, "positions_from_the_learned_potential_A": [[-6.18, 11.79, 6.88], [-7.86, 1.9, 7.79], [-6.12, 3.88, 8.91], [-8.36, 11.89, 10.8], [-5.65, 1.98, 11.81], [-8.34, 3.97, 12.84], [-6.11, 0.0, 14.66], [-7.88, 1.98, 15.68], [-6.11, 3.97, 16.71], [-8.34, 0.0, 18.52], [-5.65, 1.98, 19.55], [-8.34, 3.97, 20.58], [-6.11, 0.0, 22.39], [-7.88, 1.98, 23.42], [-6.12, 3.99, 24.45], [-8.36, 0.12, 26.3], [-5.64, 2.09, 27.44], [-8.53, 4.11, 28.39], [-6.18, 5.84, 6.88], [-7.86, 7.85, 7.79], [-6.12, 9.83, 8.91], [-8.36, 5.94, 10.8], [-5.65, 7.93, 11.81], [-8.34, 9.92, 12.84], [-6.11, 5.95, 14.66], [-7.88, 7.93, 15.68], [-6.11, 9.92, 16.71], [-8.34, 5.95, 18.52], [-5.65, 7.93, 19.55], [-8.34, 9.92, 20.58], [-6.11, 5.95, 22.39], [-7.88, 7.93, 23.42], [-6.12, 9.93, 24.44], [-8.41, 6.01, 26.28], [-5.74, 7.94, 27.33], [-8.28, 9.95, 28.25], [-1.72, 11.79, 6.88], [-3.4, 1.9, 7.79], [-1.65, 3.88, 8.91], [-3.89, 11.89, 10.8], [-1.18, 1.98, 11.81], [-3.87, 3.97, 12.84], [-1.64, 0.0, 14.66], [-3.42, 1.98, 15.68], [-1.64, 3.97, 16.71], [-3.87, 0.0, 18.52], [-1.18, 1.98, 19.55], [-3.87, 3.97, 20.58], [-1.64, 0.0, 22.39], [-3.42, 1.98, 23.42], [-1.65, 3.97, 24.43], [-3.97, 0.08, 26.33], [-1.26, 1.99, 27.33], [-3.89, 4.11, 28.32], [-1.72, 5.84, 6.88], [-3.4, 7.85, 7.79], [-1.65, 9.83, 8.91], [-3.89, 5.94, 10.8], [-1.18, 7.93, 11.81], [-3.87, 9.92, 12.84], [-1.64, 5.95, 14.66], [-3.42, 7.93, 15.68], [-1.64, 9.92, 16.71], [-3.87, 5.95, 18.52], [-1.18, 7.93, 19.55], [-3.87, 9.92, 20.58], [-1.64, 5.95, 22.39], [-3.42, 7.93, 23.42], [-1.67, 9.94, 24.46], [-3.89, 6.07, 26.27], [-1.19, 8.03, 27.48], [-4.11, 10.0, 28.36], [-10.65, 11.79, 6.88], [-12.33, 1.9, 7.79], [-10.58, 3.88, 8.91], [-12.83, 11.89, 10.8], [-10.12, 1.98, 11.81], [-12.81, 3.97, 12.84], [-10.57, 0.0, 14.66], [-12.35, 1.98, 15.68], [-10.57, 3.97, 16.71], [-12.81, 0.0, 18.52], [-10.12, 1.98, 19.55], [-12.81, 3.97, 20.58], [-10.57, 0.0, 22.39], [-12.35, 1.98, 23.42], [-10.61, 3.98, 24.45], [-12.86, 0.08, 26.28], [-10.16, 2.03, 27.42], [-12.97, 3.99, 28.29], [-10.65, 5.84, 6.88], [-12.33, 7.85, 7.79], [-10.58, 9.83, 8.91], [-12.83, 5.94, 10.8], [-10.12, 7.93, 11.81], [-12.81, 9.92, 12.84], [-10.57, 5.95, 14.66], [-12.35, 7.93, 15.68], [-10.57, 9.92, 16.71], [-12.81, 5.95, 18.52], [-10.12, 7.93, 19.55], [-12.81, 9.92, 20.58], [-10.57, 5.95, 22.39], [-12.35, 7.93, 23.42], [-10.59, 9.93, 24.44], [-12.86, 6.07, 26.34], [-10.11, 7.99, 27.39], [-12.92, 10.1, 28.41], [-6.34, 1.03, 41.12], [-4.09, 1.03, 39.66], [-5.18, 10.95, 38.24], [-6.26, 1.03, 35.47], [-4.0, 1.03, 34.17], [-5.12, 3.01, 32.66], [-6.2, 1.01, 31.38], [-13.04, 1.03, 41.12], [-10.79, 1.03, 39.66], [-11.88, 10.95, 38.24], [-12.98, 1.03, 35.46], [-10.7, 1.03, 34.19], [-11.81, 3.01, 32.71], [-12.88, 1.04, 31.39], [-2.99, 10.95, 41.12], [-0.74, 10.95, 39.66], [-1.83, 8.96, 38.24], [-2.95, 10.94, 35.46], [-0.68, 10.93, 34.2], [-1.73, 1.03, 32.7], [-2.82, 10.96, 31.43], [-6.34, 8.96, 41.12], [-4.09, 8.96, 39.66], [-5.18, 6.98, 38.24], [-6.27, 8.96, 35.47], [-4.02, 8.95, 34.17], [-5.1, 10.95, 32.68], [-6.2, 8.97, 31.4], [-9.69, 10.95, 41.12], [-7.44, 10.95, 39.66], [-8.53, 8.96, 38.24], [-9.6, 10.97, 35.5], [-7.35, 10.94, 34.19], [-8.43, 1.02, 32.7], [-9.58, 10.96, 31.45], [-13.04, 8.96, 41.12], [-10.79, 8.96, 39.66], [-11.88, 6.98, 38.24], [-12.97, 8.96, 35.48], [-10.7, 8.99, 34.22], [-11.83, 10.96, 32.72], [-12.88, 8.94, 31.48], [-2.99, 6.98, 41.12], [-0.74, 6.98, 39.66], [-1.83, 5.0, 38.24], [-2.93, 6.97, 35.45], [-0.65, 6.98, 34.18], [-1.78, 8.94, 32.68], [-2.86, 6.98, 31.36], [-6.34, 5.0, 41.12], [-4.09, 5.0, 39.66], [-5.18, 3.01, 38.24], [-6.27, 5.0, 35.46], [-4.03, 4.99, 34.16], [-5.11, 6.97, 32.65], [-6.22, 4.99, 31.38], [-9.69, 6.98, 41.12], [-7.44, 6.98, 39.66], [-8.53, 5.0, 38.24], [-9.61, 6.99, 35.48], [-7.36, 6.99, 34.17], [-8.46, 8.98, 32.69], [-9.52, 6.98, 31.42], [-13.04, 5.0, 41.12], [-10.79, 5.0, 39.66], [-11.88, 3.01, 38.24], [-12.97, 5.0, 35.49], [-10.7, 4.99, 34.22], [-11.75, 6.99, 32.75], [-12.87, 5.04, 31.5], [-2.99, 3.01, 41.12], [-0.74, 3.01, 39.66], [-1.83, 1.03, 38.24], [-2.93, 3.02, 35.46], [-0.66, 3.03, 34.19], [-1.77, 5.01, 32.67], [-2.83, 3.0, 31.43], [-9.69, 3.01, 41.12], [-7.44, 3.01, 39.66], [-8.53, 1.03, 38.24], [-9.6, 3.0, 35.49], [-7.35, 3.01, 34.19], [-8.45, 5.0, 32.71], [-9.54, 3.0, 31.46]], "relaxed_positions_A": [[-6.18, 11.79, 6.88], [-7.86, 1.9, 7.79], [-6.12, 3.88, 8.91], [-8.36, 11.89, 10.8], [-5.65, 1.98, 11.81], [-8.34, 3.97, 12.84], [-6.11, 0.0, 14.66], [-7.88, 1.98, 15.68], [-6.11, 3.97, 16.71], [-8.34, 0.0, 18.52], [-5.65, 1.98, 19.55], [-8.34, 3.97, 20.58], [-6.11, 0.0, 22.39], [-7.88, 1.98, 23.42], [-6.12, 3.98, 24.45], [-8.36, 0.09, 26.29], [-5.65, 2.07, 27.42], [-8.54, 4.08, 28.36], [-6.18, 5.84, 6.88], [-7.86, 7.85, 7.79], [-6.12, 9.83, 8.91], [-8.36, 5.94, 10.8], [-5.65, 7.93, 11.81], [-8.34, 9.92, 12.84], [-6.11, 5.95, 14.66], [-7.88, 7.93, 15.68], [-6.11, 9.92, 16.71], [-8.34, 5.95, 18.52], [-5.65, 7.93, 19.55], [-8.34, 9.92, 20.58], [-6.11, 5.95, 22.39], [-7.88, 7.93, 23.42], [-6.12, 9.92, 24.44], [-8.4, 5.98, 26.26], [-5.74, 7.92, 27.28], [-8.29, 9.94, 28.22], [-1.72, 11.79, 6.88], [-3.4, 1.9, 7.79], [-1.65, 3.88, 8.91], [-3.89, 11.89, 10.8], [-1.18, 1.98, 11.81], [-3.87, 3.97, 12.84], [-1.64, 0.0, 14.66], [-3.42, 1.98, 15.68], [-1.64, 3.97, 16.71], [-3.87, 0.0, 18.52], [-1.18, 1.98, 19.55], [-3.87, 3.97, 20.58], [-1.64, 0.0, 22.39], [-3.42, 1.98, 23.42], [-1.65, 3.97, 24.44], [-3.95, 0.06, 26.32], [-1.27, 1.96, 27.28], [-3.87, 4.07, 28.29], [-1.72, 5.84, 6.88], [-3.4, 7.85, 7.79], [-1.65, 9.83, 8.91], [-3.89, 5.94, 10.8], [-1.18, 7.93, 11.81], [-3.87, 9.92, 12.84], [-1.64, 5.95, 14.66], [-3.42, 7.93, 15.68], [-1.64, 9.92, 16.71], [-3.87, 5.95, 18.52], [-1.18, 7.93, 19.55], [-3.87, 9.92, 20.58], [-1.64, 5.95, 22.39], [-3.42, 7.93, 23.42], [-1.66, 9.93, 24.45], [-3.88, 6.03, 26.25], [-1.19, 8.01, 27.44], [-4.08, 9.95, 28.32], [-10.65, 11.79, 6.88], [-12.33, 1.9, 7.79], [-10.58, 3.88, 8.91], [-12.83, 11.89, 10.8], [-10.12, 1.98, 11.81], [-12.81, 3.97, 12.84], [-10.57, 0.0, 14.66], [-12.35, 1.98, 15.68], [-10.57, 3.97, 16.71], [-12.81, 0.0, 18.52], [-10.12, 1.98, 19.55], [-12.81, 3.97, 20.58], [-10.57, 0.0, 22.39], [-12.35, 1.98, 23.42], [-10.6, 3.98, 24.45], [-12.85, 0.05, 26.25], [-10.19, 2.01, 27.37], [-12.97, 3.98, 28.25], [-10.65, 5.84, 6.88], [-12.33, 7.85, 7.79], [-10.58, 9.83, 8.91], [-12.83, 5.94, 10.8], [-10.12, 7.93, 11.81], [-12.81, 9.92, 12.84], [-10.57, 5.95, 14.66], [-12.35, 7.93, 15.68], [-10.57, 9.92, 16.71], [-12.81, 5.95, 18.52], [-10.12, 7.93, 19.55], [-12.81, 9.92, 20.58], [-10.57, 5.95, 22.39], [-12.35, 7.93, 23.42], [-10.58, 9.92, 24.44], [-12.85, 6.04, 26.33], [-10.12, 7.97, 27.35], [-12.92, 10.07, 28.38], [-6.34, 1.03, 41.08], [-4.08, 1.03, 39.63], [-5.18, 10.95, 38.2], [-6.26, 1.03, 35.45], [-4.01, 1.03, 34.17], [-5.12, 3.01, 32.66], [-6.19, 1.02, 31.38], [-13.04, 1.03, 41.08], [-10.78, 1.03, 39.63], [-11.88, 10.95, 38.2], [-12.97, 1.03, 35.45], [-10.7, 1.02, 34.2], [-11.8, 3.0, 32.7], [-12.88, 1.04, 31.38], [-2.99, 10.95, 41.08], [-0.73, 10.95, 39.63], [-1.83, 8.96, 38.2], [-2.94, 10.94, 35.46], [-0.69, 10.93, 34.21], [-1.72, 1.03, 32.7], [-2.83, 10.96, 31.44], [-6.34, 8.96, 41.08], [-4.08, 8.96, 39.63], [-5.18, 6.98, 38.2], [-6.27, 8.96, 35.47], [-4.03, 8.96, 34.18], [-5.11, 10.95, 32.67], [-6.2, 8.96, 31.41], [-9.69, 10.95, 41.08], [-7.43, 10.95, 39.63], [-8.53, 8.96, 38.2], [-9.6, 10.96, 35.49], [-7.36, 10.94, 34.2], [-8.42, 1.02, 32.7], [-9.57, 10.96, 31.46], [-13.04, 8.96, 41.08], [-10.78, 8.96, 39.63], [-11.88, 6.98, 38.2], [-12.97, 8.96, 35.48], [-10.71, 8.99, 34.22], [-11.83, 10.96, 32.71], [-12.89, 8.94, 31.49], [-2.99, 6.98, 41.08], [-0.73, 6.98, 39.63], [-1.83, 5.0, 38.2], [-2.92, 6.97, 35.44], [-0.65, 6.97, 34.18], [-1.77, 8.95, 32.68], [-2.85, 6.98, 31.35], [-6.34, 5.0, 41.08], [-4.08, 5.0, 39.63], [-5.18, 3.01, 38.2], [-6.27, 5.0, 35.46], [-4.03, 4.99, 34.17], [-5.1, 6.97, 32.66], [-6.21, 5.0, 31.4], [-9.69, 6.98, 41.08], [-7.43, 6.98, 39.63], [-8.53, 5.0, 38.2], [-9.61, 6.99, 35.47], [-7.35, 6.98, 34.18], [-8.45, 8.97, 32.69], [-9.51, 6.98, 31.4], [-13.04, 5.0, 41.08], [-10.78, 5.0, 39.63], [-11.88, 3.01, 38.2], [-12.97, 5.0, 35.49], [-10.71, 4.98, 34.22], [-11.74, 6.99, 32.74], [-12.87, 5.03, 31.51], [-2.99, 3.01, 41.08], [-0.73, 3.01, 39.63], [-1.83, 1.03, 38.2], [-2.93, 3.02, 35.46], [-0.67, 3.03, 34.2], [-1.78, 5.01, 32.67], [-2.84, 2.99, 31.43], [-9.69, 3.01, 41.08], [-7.43, 3.01, 39.63], [-8.53, 1.03, 38.2], [-9.61, 3.0, 35.49], [-7.36, 3.02, 34.19], [-8.45, 5.0, 32.7], [-9.53, 3.0, 31.46]], "largest_force_eV_per_A": 0.029}, "run_times": ["structure search with the learned potential PET-MAD and D3 (192 atoms): 144 s on 16 vCPUs (Intel Xeon).", "r²SCAN+rVV10 potentials and edges of a bulk crystal in our DFT code (3 atoms): 4 s on 16 vCPUs (AMD EPYC).", "HSE06 band edges of a bulk crystal in our DFT code (3 atoms): 7 s on 16 vCPUs (AMD EPYC).", "r²SCAN+rVV10 relaxation of a slab in our DFT code, 5 runs (84 to 192 atoms): 148 to 1,370 s each on 16 vCPUs (AMD EPYC, Intel Xeon).", "r²SCAN+rVV10 single point of a slab in our DFT code, 2 runs (192 atoms): 623 to 674 s each on 60 vCPUs (Intel Xeon).", "r²SCAN+rVV10 single point of a slab in our DFT code, 3 runs (84 to 108 atoms): 146 to 303 s each on 16 vCPUs (AMD EPYC)."]}